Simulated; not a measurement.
{"series": "Wet etching by two HF, with 3 further water molecules: Si–OSiH₃, with F or OSiH₃ on the centre", "what_changes": "the number of OSiH₃ groups on the centre", "about": "These values are gathered from the members' own records, and the series may have further members that aren't given here. A pair of members is compared in the methods that have both. The methods disagree on it if two put it in opposite orders, each by more than any stated margin, and it's otherwise too close to tell if one is within that margin. Signs are counted likewise. A percentage is null where the mean size is within the margin. Agreement between methods doesn't show that they're right.", "quantities": [{"quantity": "the free-energy barrier at 25 °C, in kJ/mol, as the largest rise from the separate reactants, their complex or an intermediate", "methods_and_checks": ["Each cluster is a free molecule, whose name gives the bond that breaks after a dash, or as atoms 1 and 2 of its SMILES, and one step's rate isn't a film's etch rate. The functionals' values are def2-TZVPD single points by PySCF 2.15.1, in SMD water unless another continuum is named, on B3LYP-D4's structures, which a learned potential proposed, and with B3LYP-D4's vibrations. Any CCSD(T) is Psi4 1.11's DLPNO, with MP2's correction to the basis limit and ωB97M-V's solvation. The separate reactants are the cluster alone, and the etchant with its waters, each at 1 mol/L but for water, which is pure. Every method's barrier is along the path whose top is the lowest found by ωB97M-V, though it may start from a minimum beside that path, and every method's highest free energy is on that same path, which needn't be the lowest by the other methods. These calculations missed their check against measurements. ωB97M-V's barriers are 13 kJ/mol (17%) off on average for molecules in water, and order 49 of 53 clearly different pairs rightly, but its differences are about as far off as the measured ones are large. Against films' etch rates it's 27 kJ/mol (30%) off for Si, Ge and their compounds, and 44 (54%) too low for metals' oxides. It orders only 24 of 35 clear pairs of films rightly, and wrongly makes nitride faster than silica in dilute HF, and Ge slower than Si in H₂O₂.", "The etchant's parts start together, and the cost of bringing them together from a dilute bath is left out."], "members": [{"member": "SiF₃–OSiH₃", "note": "Associative. Its zero leaves out the coming together of HF and HF from a dilute bath, whose free energy is +4 kJ/mol by ωB97M-V at 1 mol/L, from three waters round each.", "ωB97M-V": 28.5, "PBE0-D3(BJ)": 39.5, "r²SCAN-D4": 22.1, "LC-ωPBE-D3(BJ)": 31.7, "CCSD(T)": 42.3, "ωB97M-V in C-PCM": 51.3}, {"member": "Si(OSiH₃)F₂–OSiH₃", "note": "Associative. Its zero leaves out the coming together of HF and HF from a dilute bath, whose free energy is +4 kJ/mol by ωB97M-V at 1 mol/L, from three waters round each.", "ωB97M-V": 47.7, "PBE0-D3(BJ)": 56.2, "r²SCAN-D4": 48.3, "LC-ωPBE-D3(BJ)": 55.6, "ωB97M-V in C-PCM": 59.0}, {"member": "Si(OSiH₃)₂F–OSiH₃", "note": "Associative. Its zero leaves out the coming together of HF and HF from a dilute bath, whose free energy is +4 kJ/mol by ωB97M-V at 1 mol/L, from three waters round each.", "ωB97M-V": 57.7, "PBE0-D3(BJ)": 65.8, "r²SCAN-D4": 57.3, "LC-ωPBE-D3(BJ)": 63.5, "ωB97M-V in C-PCM": 75.1}, {"member": "Si(OSiH₃)₃–OSiH₃", "note": "Associative. Its zero leaves out the coming together of HF and HF from a dilute bath, whose free energy is +4 kJ/mol by ωB97M-V at 1 mol/L, from three waters round each.", "ωB97M-V": 66.1, "PBE0-D3(BJ)": 75.5, "r²SCAN-D4": 62.0, "LC-ωPBE-D3(BJ)": 71.2, "ωB97M-V in C-PCM": 77.7}], "agreement": {"margin": 4.0, "all methods": {"on_each_member's_sign": {"agree": 4, "disagree": 0}, "on_each_pair's_order": {"agree": 5, "disagree": 0, "too_close_to_tell": 1}}, "PBE0-D3(BJ) against ωB97M-V": {"on_each_member's_sign": {"agree": 4, "disagree": 0}, "on_each_pair's_order": {"agree": 6, "disagree": 0}, "mean_difference": 9.25, "mean_absolute_difference_as_percent_of_the_mean_size": 18.5, "mean_absolute_difference_in_changes_between_members_as_percent_of_their_mean_size": 7.8}, "r²SCAN-D4 against ωB97M-V": {"on_each_member's_sign": {"agree": 4, "disagree": 0}, "on_each_pair's_order": {"agree": 6, "disagree": 0}, "mean_difference": -2.58, "mean_absolute_difference_as_percent_of_the_mean_size": 5.7, "mean_absolute_difference_in_changes_between_members_as_percent_of_their_mean_size": 20.1}, "LC-ωPBE-D3(BJ) against ωB97M-V": {"on_each_member's_sign": {"agree": 4, "disagree": 0}, "on_each_pair's_order": {"agree": 6, "disagree": 0}, "mean_difference": 5.5, "mean_absolute_difference_as_percent_of_the_mean_size": 11.0, "mean_absolute_difference_in_changes_between_members_as_percent_of_their_mean_size": 12.1}, "ωB97M-V in C-PCM against ωB97M-V": {"on_each_member's_sign": {"agree": 4, "disagree": 0}, "on_each_pair's_order": {"agree": 5, "disagree": 0, "too_close_to_tell": 1}, "mean_difference": 15.8, "mean_absolute_difference_as_percent_of_the_mean_size": 31.5, "mean_absolute_difference_in_changes_between_members_as_percent_of_their_mean_size": 32.8}}}, {"quantity": "the path's highest free energy above the separate reactants at 25 °C, in kJ/mol", "methods_and_checks": ["Each cluster is a free molecule, whose name gives the bond that breaks after a dash, or as atoms 1 and 2 of its SMILES, and one step's rate isn't a film's etch rate. The functionals' values are def2-TZVPD single points by PySCF 2.15.1, in SMD water unless another continuum is named, on B3LYP-D4's structures, which a learned potential proposed, and with B3LYP-D4's vibrations. Any CCSD(T) is Psi4 1.11's DLPNO, with MP2's correction to the basis limit and ωB97M-V's solvation. The separate reactants are the cluster alone, and the etchant with its waters, each at 1 mol/L but for water, which is pure. Every method's barrier is along the path whose top is the lowest found by ωB97M-V, though it may start from a minimum beside that path, and every method's highest free energy is on that same path, which needn't be the lowest by the other methods. These calculations missed their check against measurements. ωB97M-V's barriers are 13 kJ/mol (17%) off on average for molecules in water, and order 49 of 53 clearly different pairs rightly, but its differences are about as far off as the measured ones are large. Against films' etch rates it's 27 kJ/mol (30%) off for Si, Ge and their compounds, and 44 (54%) too low for metals' oxides. It orders only 24 of 35 clear pairs of films rightly, and wrongly makes nitride faster than silica in dilute HF, and Ge slower than Si in H₂O₂.", "The etchant's parts start together, and the cost of bringing them together from a dilute bath is left out."], "members": [{"member": "SiF₃–OSiH₃", "ωB97M-V": 28.5, "PBE0-D3(BJ)": 39.5, "r²SCAN-D4": 22.1, "LC-ωPBE-D3(BJ)": 31.7, "CCSD(T)": 42.3, "ωB97M-V in C-PCM": 51.3}, {"member": "Si(OSiH₃)F₂–OSiH₃", "ωB97M-V": 47.7, "PBE0-D3(BJ)": 56.2, "r²SCAN-D4": 48.3, "LC-ωPBE-D3(BJ)": 55.6, "ωB97M-V in C-PCM": 59.0}, {"member": "Si(OSiH₃)₂F–OSiH₃", "ωB97M-V": 57.7, "PBE0-D3(BJ)": 65.8, "r²SCAN-D4": 57.3, "LC-ωPBE-D3(BJ)": 63.5, "ωB97M-V in C-PCM": 75.1}, {"member": "Si(OSiH₃)₃–OSiH₃", "ωB97M-V": 66.1, "PBE0-D3(BJ)": 75.5, "r²SCAN-D4": 62.0, "LC-ωPBE-D3(BJ)": 71.2, "ωB97M-V in C-PCM": 77.7}], "agreement": {"margin": 4.0, "all methods": {"on_each_member's_sign": {"agree": 4, "disagree": 0}, "on_each_pair's_order": {"agree": 5, "disagree": 0, "too_close_to_tell": 1}}, "PBE0-D3(BJ) against ωB97M-V": {"on_each_member's_sign": {"agree": 4, "disagree": 0}, "on_each_pair's_order": {"agree": 6, "disagree": 0}, "mean_difference": 9.25, "mean_absolute_difference_as_percent_of_the_mean_size": 18.5, "mean_absolute_difference_in_changes_between_members_as_percent_of_their_mean_size": 7.8}, "r²SCAN-D4 against ωB97M-V": {"on_each_member's_sign": {"agree": 4, "disagree": 0}, "on_each_pair's_order": {"agree": 6, "disagree": 0}, "mean_difference": -2.58, "mean_absolute_difference_as_percent_of_the_mean_size": 5.7, "mean_absolute_difference_in_changes_between_members_as_percent_of_their_mean_size": 20.1}, "LC-ωPBE-D3(BJ) against ωB97M-V": {"on_each_member's_sign": {"agree": 4, "disagree": 0}, "on_each_pair's_order": {"agree": 6, "disagree": 0}, "mean_difference": 5.5, "mean_absolute_difference_as_percent_of_the_mean_size": 11.0, "mean_absolute_difference_in_changes_between_members_as_percent_of_their_mean_size": 12.1}, "ωB97M-V in C-PCM against ωB97M-V": {"on_each_member's_sign": {"agree": 4, "disagree": 0}, "on_each_pair's_order": {"agree": 5, "disagree": 0, "too_close_to_tell": 1}, "mean_difference": 15.8, "mean_absolute_difference_as_percent_of_the_mean_size": 31.5, "mean_absolute_difference_in_changes_between_members_as_percent_of_their_mean_size": 32.8}}}]}